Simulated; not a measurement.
{"reaction": "RhCp(CO) + SiH2Cl2 → Rh(SiH2Cl)CpCl(CO)", "what": "Oxidative addition in the gas: the metal inserts into the Si–Cl bond of SiH2Cl2.", "abbreviations": {"Cp": "cyclopentadienyl, C5H5"}, "about": "One reaction of two uncharged molecules in the gas. The first is a precursor for atomic layer or chemical vapour deposition, a fragment of one or the product of its earlier exchanges, and the other a co-reactant, etchant, by-product or radical that it may meet. Such reactions run where doses overlap, and are only analogues of those on a surface. The reaction was listed by rule, so the same pair may react faster in another way, and its molecules may never have been made. Each is taken as a monomer, though some, such as BH3 and many of Al's, dimerise. Formulas show which atoms are joined, and no multiple bonds.", "method": {"program": "PySCF 2.15.1, in Gaussian basis sets with density fitting. Elements beyond Kr have scalar-relativistic core potentials, and lighter ones no relativity.", "search": "The learned potential OrbMol-v2 searched each molecule's shapes, conformers and spins. It sought the path from random guesses with the bonds half made, and by drawing the free molecules together, and followed each saddle down on both sides. Isomers of one complex are taken to interconvert freely.", "structures": "The lowest few forms of each molecule and the lowest path's saddles were relaxed in ωB97X-D3(BJ), in def2-TZVP with def2-SVP on C and H. So were that path's intermediates, and the reactants' complex and the deepest one where the potential binds them by over 34 kJ/mol, in one whole spin. That functional also gave the harmonic vibrations (by finite differences), the dipoles, the Mayer bond orders and the Hirshfeld charges, whose free atoms are spherical, spin-restricted Hartree–Fock ones.", "energies": "Single points on those structures in def2-TZVPD, with no counterpoise correction. ωB97M-V is the main method, and each molecule has the spin that is lowest in it. Open shells are unrestricted, and so is a singlet saddle, pair's complex or molecule with a partly filled d shell, where ωB97X-D3(BJ) finds that lower. Those states were tested for stability only in that functional, from which the others start. The d⁰ molecules of Cr, Ru and Os were tested too, unless a doubt says otherwise, but are taken as open shells only where all four functionals prefer that by 8 kJ/mol or more, since exact exchange favours it. Other singlet molecules are restricted and untested. r²SCAN has no exact exchange, and usually puts barriers too low. Spin–orbit coupling is left out, but for the levels of free O, OH and halogen atoms, which are from separate first-order PBE0 runs in our DFT code.", "thermal_terms": "Ideal gases at 1 bar, of rigid rotors with unscaled harmonic vibrations, each in one conformer. The entropy of modes under about 100 cm⁻¹ is damped by Grimme's formula. All the methods share these terms.", "rates": "Transition-state theory from the free reactants over each saddle, with Eckart's tunnelling. That is in series with their meeting, as hard spheres 5 Å across, and with the products' parting, by detailed balance with such a meeting (or for a single product, with its falling apart at kT/h). They're forward rates, in the limit of high pressure, with any complex in a steady state. An error of 10 kJ/mol changes one eightfold at 300 °C. The shared entropies' error can be tenfold too, and isn't in the spread."}, "known_errors": ["Against measurements on small molecules, ωB97M-V missed three of our five marks. Its reaction enthalpies are off by 7 kJ/mol on average (8%) in 27 cases with no transition metal, which passed, and by 20 (24%) in 14 with one, which missed. Its 16 rates of abstraction are off threefold on average, which passed. Its 12 other rates are off twentyfold, and their changes between like cases by 106%, which missed. The worst are its only two of transition metals: Ti(NMe2)4 with NH3 is ten million times too slow, for no known reason, and Fe(CO)4 with H2, which changes spin, 20,000 times too fast. Its 20 activation energies are off by 7 kJ/mol (42%), which missed. In that order CCSD(T), which lacks that Ti case, is off by 6%, 16%, elevenfold, eightfold and 21%. Four more cases have no calculated rate. Nearly all the rates are of silanes and germanes, and none is of Mo, W, Ru, Rh or Ir, nor of an exchange between centres, a silylation, an addition to an oxo or a transfer of O.", "In 47 random cases with a rate, most of them small, a separate search from other random starts gave one over ten times higher in 1 (2%), by 300,000 times, and over ten times lower in 2.", "DFT refines only the potential's lowest saddle for a stage, unless that fails. "], "molecules": {"RhCp(CO)": {"spin": "singlet", "other_spins_over_it_kJ_mol": {"triplet": {"ωB97M-V": 2.1, "PW6B95-D3(BJ)": 2.7, "PBE0-D3(BJ)": -0.2, "r²SCAN-D4": -1.4}}, "charges_e": ["Rh +0.22"], "dipole_D": 2.07, "symmetry_number": 1}, "SiH2Cl2": {"spin": "singlet", "reacting_bonds": ["Si–Cl 2.04 Å, order 1.18"], "charges_e": ["Si +0.35"], "dipole_D": 1.23, "symmetry_number": 2}, "Rh(SiH2Cl)CpCl(CO)": {"spin": "singlet", "reacting_bonds": ["Rh–Si 2.30 Å, order 0.82", "Rh–Cl 2.34 Å, order 0.83"], "charges_e": ["Rh +0.29"], "dipole_D": 4.96, "symmetry_number": 1}}, "the_parted_bond_in_the_product": "Si–Cl 2.77 Å, order 0.17", "reaction_enthalpy_at_298_K_kJ_mol": {"ωB97M-V": -146.2, "PW6B95-D3(BJ)": -144.1, "PBE0-D3(BJ)": -152.9, "r²SCAN-D4": -160.8, "range": "16.7 kJ/mol, 11% of their mean size", "signs": "agree"}, "of_which_zero_point_kJ_mol": 8.5, "reaction_entropy_at_298_K_J_mol_K": -179.5, "ωB97M-V_reaction_free_energy_at_1_bar_kJ_mol": {"100 °C": -78.5, "200 °C": -59.6, "300 °C": -40.9, "400 °C": -22.1}, "paths": [{"whole_spin": "singlet", "tries": 88, "path": "The lowest found. A lower one may exist.", "stages": [{"no_barrier": "On the potential the free reactants can fall together into the product with no barrier. ωB97X-D3(BJ) single points at 21 places on that approach, from +5 to -180 kJ/mol over those molecules in their lowest spins, show none over 4 kJ/mol, though one between two of them wouldn't show, and that functional and basis tend to bind more than ωB97M-V does."}], "lowest_complexes_found": [{"what": "the reactants' complex", "enthalpy_over_the_free_reactants_at_298_K_kJ_mol": {"ωB97M-V": -72.6, "PW6B95-D3(BJ)": -72.1, "PBE0-D3(BJ)": -74.7, "r²SCAN-D4": -77.3, "range": "5.2 kJ/mol, 7% of their mean size", "signs": "agree"}, "entropy_at_298_K_J_mol_K": -170.8, "parting": ["Si–Cl 2.08 Å, order 1.00"], "forming": ["Rh–Si 3.16 Å, order 0.10", "Rh–Cl 2.42 Å, order 0.39"], "charge_on_the_first_reactants_atoms_e": -0.1}]}], "rates": {"no_saddle": "The methods enter only by the reaction's free energy, so their agreement says nothing of the rate's error.", "°C": [100, 200, 300, 400], "log10_rate_constant_cm3_per_molecule_and_s": {"hard spheres": [-9.6, -9.5, -9.5, -9.4]}, "ωB97M-V_log10_chance_per_collision": [0.0, 0.0, 0.0, 0.0], "ωB97M-V_limited_at_300_°C_by": "the reactants' meeting, so this is only a ceiling, and the need to line up can make the real rate far lower"}, "doubts": ["A single product has to lose its energy in collisions, so at a reactor's low pressure the rate can be far lower, or the product may fall apart in another way."], "run_times": ["search over shapes, conformers and spins, with the learned potential OrbMol-v2, 3 runs (5 to 18 atoms): 13 to 128 s each on 4 vCPUs (AMD EPYC, Intel Xeon).", "ωB97X-D3(BJ) relaxations and vibrations, and single points in four functionals, in PySCF (13 atoms): 1,894 s on 8 vCPUs (AMD EPYC).", "ωB97X-D3(BJ) relaxations and vibrations, and single points in four functionals, in PySCF (5 atoms): 66 s on 4 vCPUs (AMD EPYC).", "ωB97X-D3(BJ) relaxations and vibrations, and single points in four functionals, in PySCF (18 atoms): 1,426 s on 16 vCPUs (AMD EPYC).", "search for a reaction's path, with the learned potential OrbMol-v2 (18 atoms): 467 s on 16 vCPUs (AMD EPYC).", "ωB97X-D3(BJ) single points along a path, in PySCF (18 atoms): 1,266 s on 16 vCPUs (Intel Xeon).", "ωB97X-D3(BJ) relaxation of a complex, its vibrations, and single points in four functionals, in PySCF (18 atoms): 1,511 s on 16 vCPUs (AMD EPYC)."]}